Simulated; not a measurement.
{"series": "Adsorption of the compounds MCl4 on amorphous InGaZnO₄ with 6.9 OH per nm²", "what_changes": "the central atom M", "about": "These values are gathered from the members' own records, and the series may have further members that aren't given here. A pair of members is compared in the methods that have both. The methods disagree on it if two put it in opposite orders, each by more than any stated margin, and it's otherwise too close to tell if one is within that margin. Signs are counted likewise. A percentage is null where the mean size is within the margin. Agreement between methods doesn't show that they're right.", "quantities": [{"quantity": "adsorption energy, in eV", "methods_and_checks": ["Plane-wave PAW DFT, with one adsorbate in a periodic slab's cell. A learned potential proposed the poses, r²SCAN+rVV10 relaxed the best, and the other functionals took its lowest structure, which they relaxed again on metals and left as it was elsewhere, so another form may be lower in them. Each value is for the lowest structure found in which the adsorbate stays whole, counted from the clean slab and the free adsorbate, and is negative for binding. A member that reacted in every start, or in effect in its lowest structure, is missing. Reactions weren't searched for and no barrier was calculated, so a member with no remark on a lower product may be only metastable too. Members can also differ in their cell, as each one's coverage shows, and unlike surfaces in their slab's thickness and in how fully they're ended."], "members": [{"member": "SiCl4", "note": "0.9 per nm²; Si bonded to the surface's O at 1.77 Å, hydrogen-bonded, reaching below the outermost atoms; counted from a metastable form of the clean slab; the search also met a lower product of a reaction, at -2.56 eV in r²SCAN+rVV10; its class is unchecked against measurements", "r²SCAN+rVV10": -1.26, "rev-vdW-DF2": -0.86, "RPBE-D3": -0.68, "HSE06-D3": -1.27, "ωB97M-V": -1.36}, {"member": "TiCl4", "note": "0.9 per nm²; Ti bonded to the surface's O at 1.69 Å, hydrogen-bonded, with 1 In–O, 1 Zn–O and 1 O–H bonds of the slab opened; counted from a metastable form of the clean slab; its class is unchecked against measurements", "r²SCAN+rVV10": -2.35, "rev-vdW-DF2": -1.92, "RPBE-D3": -1.94, "HSE06-D3": -2.52, "ωB97M-V": -2.41}, {"member": "ZrCl4", "note": "0.9 per nm²; Zr bonded to the surface's O at 1.92 Å, hydrogen-bonded, with 1 Zr–Cl bond much stretched, with 3 Zn–O and 1 O–H bonds of the slab opened, reaching below the outermost atoms; counted from a metastable form of the clean slab; its class is unchecked against measurements; its own record has a doubt", "r²SCAN+rVV10": -3.3, "rev-vdW-DF2": -2.8, "RPBE-D3": -2.63, "HSE06-D3": -3.42, "ωB97M-V": -3.43}, {"member": "HfCl4", "note": "0.9 per nm²; Hf bonded to the surface's O at 1.91 Å, hydrogen-bonded, with 1 Hf–Cl bond much stretched, with 3 Zn–O and 1 O–H bonds of the slab opened, reaching below the outermost atoms; counted from a metastable form of the clean slab; its class is unchecked against measurements; its own record has a doubt", "r²SCAN+rVV10": -3.34, "rev-vdW-DF2": -2.81, "RPBE-D3": -2.61, "HSE06-D3": -3.43, "ωB97M-V": -3.44}], "agreement": {"margin": 0.05, "all methods": {"on_each_member's_sign": {"agree": 4, "disagree": 0}, "on_each_pair's_order": {"agree": 5, "disagree": 0, "too_close_to_tell": 1}}, "rev-vdW-DF2 against r²SCAN+rVV10": {"on_each_member's_sign": {"agree": 4, "disagree": 0}, "on_each_pair's_order": {"agree": 5, "disagree": 0, "too_close_to_tell": 1}, "mean_difference": 0.465, "mean_absolute_difference_as_percent_of_the_mean_size": 18.1, "mean_absolute_difference_in_changes_between_members_as_percent_of_their_mean_size": 6.4}, "RPBE-D3 against r²SCAN+rVV10": {"on_each_member's_sign": {"agree": 4, "disagree": 0}, "on_each_pair's_order": {"agree": 5, "disagree": 0, "too_close_to_tell": 1}, "mean_difference": 0.598, "mean_absolute_difference_as_percent_of_the_mean_size": 23.3, "mean_absolute_difference_in_changes_between_members_as_percent_of_their_mean_size": 14.6}, "HSE06-D3 against r²SCAN+rVV10": {"on_each_member's_sign": {"agree": 4, "disagree": 0}, "on_each_pair's_order": {"agree": 5, "disagree": 0, "too_close_to_tell": 1}, "mean_difference": -0.0975, "mean_absolute_difference_as_percent_of_the_mean_size": 3.8, "mean_absolute_difference_in_changes_between_members_as_percent_of_their_mean_size": 7.1}, "ωB97M-V against r²SCAN+rVV10": {"on_each_member's_sign": {"agree": 4, "disagree": 0}, "on_each_pair's_order": {"agree": 5, "disagree": 0, "too_close_to_tell": 1}, "mean_difference": -0.0975, "mean_absolute_difference_as_percent_of_the_mean_size": 3.8, "mean_absolute_difference_in_changes_between_members_as_percent_of_their_mean_size": 2.9}}}]}